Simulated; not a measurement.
{"formula": "Ba3In2Sb4", "space_group": "C2/c", "property": "orbital make-up of the electronic states", "method": {"name": "r²SCAN+rVV10, with Löwdin's projections of the states", "program": "our DFT code", "known_error": "In our tests on 61 crystals, our DFT code and VASP agreed within 0.05 eV on a centre and 1 point on a share nine times in ten, but another choice of orbitals often changes a share by 10 to 60% of itself, and typically moves a centre by 0.1 eV, or by 0.3 for an early metal's d and 0.7 for a metal's p."}, "notes": ["Our DFT code projects the states on free atoms' orbitals, made orthogonal by Löwdin's method, and our own script averages over energy, so counts and shares are approximate.", "A shell's centre is the mean energy of the middle 80% of its filled states, over all its element's atoms, and its marks are the means around their 10% and 90% points. Its count includes its share of the bonds, so a formally empty shell has one too.", "Energies are from the valence-band top, and states are counted down to −17 eV. A shell may have gaps between its marks, so its centre is a mean and needn't be a level. Weight in a distant band can pull a mark far out, and the centre too.", "The shares of the highest filled and the lowest empty state are means over any states that are degenerate with them. Those within 0.3 eV can differ, since a flatter band nearby can outweigh that state.", "The rest of the states lies in shells that aren't named, such as most elements' outer s, or in no orbital, as between the atoms. Most metals' empty p shells aren't projected on, so their neighbours' counts and shares take in part of that weight.", "The empty d shell of Ba is projected on for the shares, and not for the counts.", "The d shell of Ba is wide enough to take in part of the neighbours' states, so its weight in the filled states can be too high.", "These states are calculated without spin–orbit coupling, which would split Ba 5p, In 5p and Sb 5p.", "The remaining notes are on the crystal's structure and ground state.", "Without spin–orbit coupling, a narrow gap in r²SCAN+rVV10 of a compound of Sb, Te, Hg or Tl can be too wide as well as too narrow.", "With spin–orbit coupling a gap in r²SCAN+rVV10 is usually too narrow, so it needn't be nearer the real one than the gap without."], "values": {"filled_shells": {"Ba 5p": {"electrons_per_atom": 6.0, "centre_eV": -13.92, "lower_mark_eV": -14.1, "upper_mark_eV": -13.5}, "In 5s": {"electrons_per_atom": 1.1, "centre_eV": -6.1, "lower_mark_eV": -9.8, "upper_mark_eV": -4.1}, "In 5p": {"electrons_per_atom": 2.0, "centre_eV": null, "lower_mark_eV": null, "upper_mark_eV": -1.4}, "Sb 5s": {"electrons_per_atom": 1.7, "centre_eV": -8.83, "lower_mark_eV": -9.9, "upper_mark_eV": -5.8}, "Sb 5p": {"electrons_per_atom": 4.3, "centre_eV": -1.84, "lower_mark_eV": -4.3, "upper_mark_eV": -0.8}}, "shares_within_0.3_eV_of_the_valence_band_top_percent": {"Sb 5p": 87, "Ba 5d": 7, "In 5p": 2, "Sb 5s": 1, "the rest": 3}, "shares_within_0.3_eV_of_the_conduction_band_bottom_percent": {"Ba 5d": 37, "In 5s": 24, "Sb 5p": 22, "In 5p": 6, "Sb 5s": 2, "the rest": 9}, "shares_of_the_highest_filled_state_percent": {"Sb 5p": 94, "Ba 5d": 2, "In 5p": 1, "the rest": 3}, "shares_of_the_lowest_empty_state_percent": {"Ba 5d": 37, "In 5s": 23, "Sb 5p": 17, "In 5p": 5, "Sb 5s": 5, "the rest": 14}}, "structure": {"cell": {"a": 15.212, "b": 11.864, "c": 7.591, "beta": 91.51}, "sites": [["Ba", "4e", 0, 0.0991, 0.25], ["Ba", "8f", 0.1233, 0.3745, 0.9688], ["In", "8f", 0.2041, 0.1225, 0.5821], ["Sb", "8f", 0.1126, 0.3277, 0.4734], ["Sb", "8f", 0.1547, 0.0901, 0.9358]], "relaxed_in": "r²SCAN+rVV10", "starting_structure": "a guess, made by putting other elements into another crystal's structure, and relaxing or resizing it with learned potentials"}, "ground_state": {"method": "r²SCAN+rVV10", "program": "our DFT code", "energy_above_hull_meV_per_atom": 13, "magnetic_order": "none"}, "notes_on_the_results": {"notes": ["Part of In 5p lies far down, among the s bands, which pull its lower mark down to −9.2 eV, and can pull its centre too, which comes out at −3.96 eV, so neither is given as a value.", "The highest energy at which Ba 5p holds most of the states is −13.58 eV, and the next band begins 3.35 eV above that."]}, "run_times": {"this_property": ["Our DFT code, r²SCAN+rVV10 single point with density of states, 2 runs (18 atoms, 36 k-points, 288-point k-mesh for the density of states): 73 to 88 s each on 16 vCPUs (AMD EPYC).", "Of these, the runs added for the analysis of the shells (methods run: r²SCAN+rVV10) used 23 vCPU-minutes.", "Of these, the runs added for the analysis of the band edges (methods run: r²SCAN+rVV10) used 19 vCPU-minutes.", "A calculation may also rest on runs that weren't added for it."]}}